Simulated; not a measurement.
{"material": "Pm-3m Sr₃SnO(100) on R-3m Bi₂Te₃(0001)", "family": "metals on semiconductors and insulators", "design": {"substrate": "Bi2Te3", "film": "Sr3SnO", "fit": 1}, "method": "One abrupt interface between two stoichiometric slabs in vacuum, at 0 K, with the film strained to the substrate. Indices are on the axes of each space group's standard setting. Each crystal was relaxed beforehand in r²SCAN+rVV10 in VASP. The learned potential PET-MAD ranked its faces and endings, and with D3 chose the arrangement, and but for magnetic metals and some other magnets set the film's thinning and inner displacements and each slab's far face, which DFT holds as they are. r²SCAN+rVV10 in our DFT code (PAW, 480 eV, dipole correction) relaxed up to 6 Å on each side of the interface, and the same atoms of each slab alone, for up to three pairs of endings. The values are those of the pair with the highest work of separation less the cost of its two cuts, which is the potential's less what the bare slabs gain in DFT. Band edges are those of the unstrained bulk crystals in HSE06, plus any spin–orbit shift, lined up by the atoms' potentials in each slab's middle, and followed to the interface along any field there. The spin–orbit shifts of Bi₂Te₃ are HSE06's own, on that build. They're how far the whole zone's edges move, against the mean potential, when the coupling is turned on.", "check_against_measurements": {"summary": "The barriers were compared with published measurements on 249 pairs, whatever face was measured and with a pair's two barriers related by its measured gap, and were 0.45 eV off for electrons and 0.53 for holes (root mean square), with the largest misses on wide gaps. Their differences between two substrates under one metal beat predicting none, though for electrons only narrowly without the gaps of over 5 eV, but those between two metals on one substrate didn't: they were 0.44 eV off against 0.38, though 70% of those measured at 0.2 eV or more had the right sign. The works were compared with those of 62 pairs, mostly from liquid drops on ceramics or glass and then raised by 28% (the median by which the solid metals' calculated surface energies exceed their liquids' measured surface tensions), and were 0.76 J/m² too high on average, most of all on nitrides, SiC and diamond, and their differences were worse than predicting none (1.04 against 0.54 J/m²). The dipole is unchecked. Where two metals' barriers were calculated to differ by 0.65 eV or more, the measured difference was typically a third of that, so a ranking of metals is the calculation's, and may not hold in real contacts. The 25 electron barriers that were calculated at 0.6 eV or less, with 1.5 eV or more for holes, were 0.5 eV too low on average. About a fifth of the library was added after this comparison: most of its magnets, ordered alloys and semimetals, every crystal of over 24 atoms, and those with Pr, Nd or a noble gas. Eleven electron barriers with those metals, seven of them Cr's, were then 0.77 eV off, or 0.43 without Cr on BN, which was 2.2 eV too low. Three more were stopped unfinished.", "properties": {"electron barrier": {"bar": "missed, with an error in a change of substrate of 0.63 eV, against a bar of 0.40 and 1.31 for predicting no change", "least_change_taken_as_resolved": "0.65 eV"}, "hole barrier": {"bar": "missed, with an error in a change of substrate of 0.80 eV, against a bar of 0.40 and 1.71 for predicting no change", "least_change_taken_as_resolved": "0.8 eV"}}, "failed": {"a barrier's change between two metals on one substrate": "an error of 0.44 eV, against a bar of 0.40 and 0.38 for predicting no change", "work of separation": "an error in a change of 1.04 J/m², against a bar of 0.45 and 0.54 for predicting no change"}}, "known_limit": "Against measurements of liquid metals on crystals with a gap, this method's works of separation did worse than predicting no change. They are those of ideal, clean faces, and can be many times the measured ones, above all on diamond, SiC and nitrides. Our DFT code often warns that a k-mesh, which is shifted off Γ, lacks the crystal's symmetry. For 107 bulk crystals with that warning, the HSE06 gaps were within 0.1 eV of VASP's. Its effect on the slabs is untested.", "warnings": ["Nothing tests how far the two crystals would react in time, or whether this interface could be grown. Other faces, endings or oxygen contents can give very different values."], "caution": "Some of these results are doubtful; see the notes after them.", "substrate": {"formula": "Bi2Te3", "space_group": "R-3m", "lattice_lengths_A": [4.393, 4.393, 31.582], "face": "(0001)", "cells_in_the_ending": 1, "outer_planes_before_relaxing": "Te, Bi at 1.7 Å", "on_the_relaxed_bare_face": "each element's outermost atom lies at a depth of 0.0 Å for Te and 1.7 Å for Bi", "hse06_gap_eV": 0.08, "r2scan_rvv10_gap_without_spin_orbit_coupling_eV": 0.72, "spin_orbit_coupling_included": true, "bare_ionisation_energy_eV": 5.3, "bare_electron_affinity_eV": 5.21}, "film": {"formula": "Sr3SnO", "space_group": "Pm-3m", "lattice_lengths_A": [5.131, 5.131, 5.131], "face": "(100)", "cells_in_the_ending": 1, "outer_planes_before_relaxing": "Sr₂O, SrSn at 2.6 Å", "on_the_relaxed_bare_face": "each element's outermost atom lies at a depth of 0.0 Å for Sr, 0.2 Å for O and 2.5 Å for Sn", "note": "The lattice lengths are the unstrained crystal's, and the bare levels the strained film's.", "bare_work_function_eV": 2.9}, "fit": "3 cells of Sr₃SnO(100) on 5 of Bi₂Te₃(0001), with [011] along [10-10], in 83.6 Å² and 120 atoms; the film is strained by +4.9% and +0.9% in the plane and −1.6% along its normal", "values": {"electron_barrier_eV": null, "hole_barrier_eV": null, "work_of_separation_J_per_m2": 1.33, "shortest_distance_across_A": 3.09, "interface_dipole_eV": null}, "standard_errors": {"electron_barrier_eV": null, "hole_barrier_eV": null, "interface_dipole_eV": null}, "definitions": {"electron_barrier_eV": "The substrate's conduction edge less the Fermi level.", "hole_barrier_eV": "The Fermi level less the substrate's valence edge.", "work_of_separation_J_per_m2": "The energy to part the interface into two relaxed slabs, with the film still strained.", "shortest_distance_across_A": "The shortest distance between an atom of the substrate and one of the film.", "interface_dipole_eV": "How far joining raises the film's levels against the substrate's, from where a common vacuum level puts them.", "standard_errors": "Rough allowances for tied endings, a field in a slab, charge in r²SCAN's bands or a semimetal's gap on the k-mesh. They aren't statistical, and leave out the method's own error."}, "search": ["the learned potential PET-MAD, with D3's dispersion, relaxed 32 placings of 2 pairs of endings, and has a work of separation of 1.24 J/m² for this one", "Bi₂Te₃ ends, before relaxing and in one cell of its face, in Te, Bi at 1.7 Å", "Sr₃SnO ends, before relaxing and in one cell of its face, in Sr₂O, SrSn at 2.6 Å"], "other_endings": null, "bonding": "shortest distance across 3.09 Å (Sr–Te, the film's atom first); contacts within 1.17 times their covalent radii and 0.7 Å of both atoms' shortest: Sr–Te 14.4 per nm² at 3.09–3.52 Å", "structure": {"cell_A": [[0.0, 7.609, 0.0], [-10.983, -3.805, 0.0], [0.0, 0.0, 57.6]], "symbols": "Te Bi Te Bi Te Te Bi Te Bi Te Te Bi Te Bi Te Te Bi Te Bi Te Te Bi Te Bi Te Te Bi Te Bi Te Te Bi Te Bi Te Te Bi Te Bi Te Te Bi Te Bi Te Te Bi Te Bi Te Te Bi Te Bi Te Te Bi Te Bi Te Te Bi Te Bi Te Te Bi Te Bi Te Te Bi Te Bi Te Sr Sn Sr Sr O Sr Sn Sr Sr O Sr Sn Sr Sr O Sr Sn Sr Sr O Sr Sn Sr Sr O Sr Sn Sr Sr O Sr Sn Sr Sr O Sr Sn Sr Sr O Sr Sn Sr Sr O", "substrate_atoms": 75, "positions_from_the_learned_potential_A": [[-8.78, 0.0, 6.71], [-6.58, 1.27, 8.41], [-8.78, 2.54, 10.48], [-8.79, 0.0, 12.51], [-6.59, 1.27, 14.23], [-8.79, 2.54, 17.24], [-6.59, 3.8, 18.96], [-6.59, 1.27, 21.0], [-8.79, 2.54, 23.04], [-6.59, 3.8, 24.76], [-6.59, 1.27, 27.77], [-8.79, 2.54, 29.49], [-8.83, -0.01, 31.61], [-6.55, 1.28, 33.5], [-8.67, 2.56, 35.35], [-4.39, 0.0, 6.71], [-2.19, 1.27, 8.41], [-4.39, 2.54, 10.48], [-4.39, 0.0, 12.51], [-2.2, 1.27, 14.23], [-4.39, 2.54, 17.24], [-2.2, 3.8, 18.96], [-2.2, 1.27, 21.0], [-4.39, 2.54, 23.04], [-2.2, 3.8, 24.76], [-2.2, 1.27, 27.77], [-4.39, 2.54, 29.49], [-4.31, 0.03, 31.66], [-2.14, 1.34, 33.56], [-4.46, 2.47, 35.29], [-6.58, 3.81, 6.71], [-4.39, 5.08, 8.41], [-6.59, -1.26, 10.48], [-6.59, 3.8, 12.51], [-4.39, 5.07, 14.23], [-6.59, -1.27, 17.24], [-4.39, -0.0, 18.96], [-4.39, 5.07, 21.0], [-6.59, -1.27, 23.04], [-4.39, -0.0, 24.76], [-4.39, 5.07, 27.77], [-6.59, -1.27, 29.49], [-6.7, 3.83, 31.67], [-4.44, 5.08, 33.49], [-6.55, -1.33, 35.28], [-10.98, -3.8, 6.71], [-8.78, -2.53, 8.41], [-10.98, -1.26, 10.48], [-10.98, -3.8, 12.51], [-8.79, -2.54, 14.23], [-10.98, -1.27, 17.24], [-8.79, -0.0, 18.96], [-8.79, -2.54, 21.0], [-10.98, -1.27, 23.04], [-8.79, -0.0, 24.76], [-8.79, -2.54, 27.77], [-0.0, 2.54, 29.49], [-0.01, 7.53, 31.67], [-8.87, -2.47, 33.57], [-0.04, 2.73, 35.85], [-2.19, 3.81, 6.71], [-10.98, 1.27, 8.41], [-2.19, 6.34, 10.48], [-2.2, 3.8, 12.51], [-0.0, 5.07, 14.23], [-2.2, 6.34, 17.24], [-0.0, 7.61, 18.96], [-0.0, 5.07, 21.0], [-2.2, 6.34, 23.04], [-0.0, 7.61, 24.76], [-10.98, 1.27, 27.77], [-2.2, 6.34, 29.49], [-2.16, 3.8, 31.61], [-0.0, 5.07, 33.65], [-2.32, 6.37, 35.32], [-0.07, 6.61, 50.89], [-0.07, 2.81, 50.52], [-9.22, 0.9, 48.27], [-1.9, 4.71, 48.27], [-0.06, 6.61, 48.32], [-0.07, 6.61, 45.74], [-0.07, 2.8, 45.74], [-9.22, 0.9, 43.22], [-1.9, 4.71, 43.22], [-0.07, 6.61, 43.22], [-0.07, 6.76, 40.69], [-0.07, 2.79, 40.71], [-9.33, 0.92, 38.21], [-1.79, 4.74, 38.2], [-0.06, 6.69, 38.35], [-7.39, -1.0, 50.89], [-7.39, 2.81, 50.52], [-5.55, 4.71, 48.27], [-9.22, -2.9, 48.27], [-7.39, -1.0, 48.32], [-7.39, -1.0, 45.74], [-7.39, 2.8, 45.74], [-5.56, 4.71, 43.22], [-9.22, -2.9, 43.22], [-7.39, -1.0, 43.22], [-7.4, -1.11, 40.68], [-7.34, 2.82, 40.54], [-5.35, 4.44, 38.01], [-9.21, -2.88, 38.01], [-7.61, -0.84, 38.36], [-3.73, 2.8, 50.89], [-3.73, -1.0, 50.52], [-1.89, 0.9, 48.27], [-5.56, 0.9, 48.27], [-3.73, 2.81, 48.32], [-3.73, 2.8, 45.74], [-3.73, -1.0, 45.74], [-1.9, 0.9, 43.22], [-5.56, 0.9, 43.22], [-3.73, 2.8, 43.22], [-3.72, 2.71, 40.68], [-3.77, -0.97, 40.53], [-1.92, 0.96, 38.0], [-5.78, 0.64, 38.01], [-3.5, 2.98, 38.36]], "relaxed_positions_A": [[-8.78, 0.0, 6.71], [-6.58, 1.27, 8.41], [-8.78, 2.54, 10.48], [-8.79, 0.0, 12.51], [-6.59, 1.27, 14.23], [-8.79, 2.54, 17.24], [-6.59, 3.8, 18.96], [-6.59, 1.27, 21.0], [-8.79, 2.54, 23.04], [-6.59, 3.8, 24.76], [-6.59, 1.27, 27.77], [-8.79, 2.54, 29.49], [-8.88, 0.01, 31.62], [-6.52, 1.31, 33.49], [-8.74, 2.52, 35.36], [-4.39, 0.0, 6.71], [-2.19, 1.27, 8.41], [-4.39, 2.54, 10.48], [-4.39, 0.0, 12.51], [-2.2, 1.27, 14.23], [-4.39, 2.54, 17.24], [-2.2, 3.8, 18.96], [-2.2, 1.27, 21.0], [-4.39, 2.54, 23.04], [-2.2, 3.8, 24.76], [-2.2, 1.27, 27.77], [-4.39, 2.54, 29.49], [-4.4, -0.04, 31.6], [-0.9, 1.98, 34.14], [-4.41, 2.41, 35.25], [-6.58, 3.81, 6.71], [-4.39, 5.08, 8.41], [-6.59, -1.26, 10.48], [-6.59, 3.8, 12.51], [-4.39, 5.07, 14.23], [-6.59, -1.27, 17.24], [-4.39, 0.0, 18.96], [-4.39, 5.07, 21.0], [-6.59, -1.27, 23.04], [-4.39, 0.0, 24.76], [-4.39, 5.07, 27.77], [-6.59, -1.27, 29.49], [-6.54, 3.72, 31.52], [-4.46, 5.11, 33.54], [-6.7, -1.34, 35.24], [-10.98, -3.8, 6.71], [-8.78, -2.53, 8.41], [-10.98, -1.26, 10.48], [-10.98, -3.8, 12.51], [-8.79, -2.54, 14.23], [-10.98, -1.27, 17.24], [-8.79, 0.0, 18.96], [-8.79, -2.54, 21.0], [-10.98, -1.27, 23.04], [-8.79, 0.0, 24.76], [-8.79, -2.54, 27.77], [0.0, 2.54, 29.49], [0.0, 7.6, 31.44], [-9.03, -2.6, 33.43], [-0.01, 2.99, 36.73], [-2.19, 3.81, 6.71], [-10.98, 1.27, 8.41], [-2.19, 6.34, 10.48], [-2.2, 3.8, 12.51], [0.0, 5.07, 14.23], [-2.2, 6.34, 17.24], [0.0, 7.61, 18.96], [0.0, 5.07, 21.0], [-2.2, 6.34, 23.04], [0.0, 7.61, 24.76], [-10.98, 1.27, 27.77], [-2.2, 6.34, 29.49], [-2.23, 3.88, 31.49], [-0.21, 4.91, 33.53], [-2.48, 6.22, 35.52], [-0.06, 6.78, 51.0], [-0.05, 2.98, 50.63], [-9.2, 1.07, 48.37], [-1.88, 4.88, 48.37], [-0.05, 6.78, 48.42], [-0.06, 6.78, 45.84], [-0.06, 2.97, 45.84], [-9.21, 1.07, 43.32], [-1.89, 4.87, 43.32], [-0.06, 6.78, 43.32], [-0.06, 7.0, 40.81], [-0.05, 2.98, 41.05], [-9.25, 1.15, 38.42], [-1.81, 4.9, 38.47], [-0.04, 6.83, 38.52], [-7.38, -0.83, 51.0], [-7.38, 2.98, 50.63], [-5.54, 4.88, 48.37], [-9.21, -2.73, 48.37], [-7.38, -0.83, 48.42], [-7.38, -0.83, 45.84], [-7.38, 2.97, 45.84], [-5.55, 4.87, 43.32], [-9.21, -2.73, 43.32], [-7.38, -0.83, 43.32], [-7.3, -0.97, 40.76], [-7.34, 2.98, 40.75], [-5.21, 4.39, 37.73], [-9.04, -2.83, 38.04], [-7.61, -0.7, 38.48], [-3.72, 2.97, 51.0], [-3.72, -0.83, 50.63], [-1.88, 1.07, 48.37], [-5.55, 1.07, 48.37], [-3.71, 2.98, 48.42], [-3.72, 2.97, 45.84], [-3.72, -0.83, 45.84], [-1.89, 1.07, 43.32], [-5.55, 1.07, 43.32], [-3.72, 2.97, 43.32], [-3.8, 2.83, 40.76], [-3.75, -0.82, 40.76], [-2.01, 0.99, 38.0], [-5.79, 0.6, 37.84], [-3.47, 3.04, 38.49]], "largest_force_eV_per_A": 0.074}, "notes_on_the_results": {"warnings": ["Spin–orbit coupling may close or invert Bi₂Te₃'s gap, so its edges may be out by a few tenths of an eV.", "Sr₃SnO has few states at its Fermi level, which its faces, strain or doping can therefore move, and it's calculated without spin–orbit coupling.", "The joined cell has rearranged, moving an atom of Bi in Bi₂Te₃ by 1.6 Å, and another search could end elsewhere.", "The crystals have begun to react or mix, and the values include that. These atoms have lost at least half of their shortest bonds to their own crystal, and are bonded to the other: 1 Sr of Sr₃SnO (from O to Te).", "The comparison with measurements had no search of the whole zone, and took every spin–orbit shift from r²SCAN, so it doesn't test how the edges of Bi₂Te₃ are found here."], "why_null": "Values of electron_barrier_eV, hole_barrier_eV, interface_dipole_eV and other_endings that aren't known to be sound are left out."}, "run_times": ["structure search with the learned potential PET-MAD and D3 (120 atoms): 218 s on 16 vCPUs (AMD EPYC).", "r²SCAN+rVV10 potentials and edges of a bulk crystal in our DFT code (5 atoms): 7 s on 16 vCPUs (AMD EPYC).", "HSE06 band edges of a bulk crystal in our DFT code (5 atoms): 10 s on 16 vCPUs (AMD EPYC).", "r²SCAN+rVV10 relaxation of a slab in our DFT code, 2 runs (75 to 120 atoms): 39 to 1,031 s each on 16 vCPUs (AMD EPYC, Intel Xeon).", "r²SCAN+rVV10 single point of a slab in our DFT code (120 atoms): 616 s on 60 vCPUs (Intel Xeon).", "r²SCAN+rVV10 single point of a slab in our DFT code (75 atoms): 145 s on 16 vCPUs (AMD EPYC).", "r²SCAN+rVV10 relaxation of a slab in our DFT code, 3 runs (45 to 120 atoms): 162 to 4,560 s each on 16 vCPUs (Intel Xeon).", "r²SCAN+rVV10 single point of a slab in our DFT code, 2 runs (45 atoms): 354 to 409 s each on 16 vCPUs (Intel Xeon).", "r²SCAN+rVV10 single point of a slab in our DFT code (120 atoms): 2,730 s on 60 vCPUs (Intel Xeon).", "HSE06 band edges of Bi₂Te₃, at listed points and over the zone, in our DFT code (5 atoms): 14 s on 16 vCPUs (AMD EPYC).", "HSE06 band edges of Bi₂Te₃ over the zone, without and with spin–orbit coupling, each started from r²SCAN, in our DFT code (5 atoms): 174 s on 16 vCPUs (Intel Xeon)."]}